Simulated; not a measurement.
{"material": "P6₃/mmc K₃Sb(0001) on F-43m BAs(111)B", "family": "junctions of semiconductors and insulators", "design": {"substrate": "BAs", "film": "K3Sb", "fit": 1}, "method": "One abrupt interface between two stoichiometric slabs in vacuum, at 0 K, with the film strained to the substrate. Indices are on the axes of each space group's standard setting. Each crystal was relaxed beforehand in r²SCAN+rVV10 in VASP. The learned potential PET-MAD ranked its faces and endings, and with D3 chose the arrangement, and but for magnetic metals and some other magnets set the film's thinning and inner displacements and each slab's far face, which DFT holds as they are. r²SCAN+rVV10 in our DFT code (PAW, 480 eV, dipole correction) relaxed up to 6 Å on each side of the interface, and the same atoms of each slab alone, for up to three pairs of endings. The values are those of the pair with the highest work of separation less the cost of its two cuts, which is the potential's less what the bare slabs gain in DFT. Band edges are those of the unstrained bulk crystals in HSE06, plus any spin–orbit shift, lined up by the atoms' potentials in each slab's middle, and followed to the interface along any field there. The spin–orbit shifts of BAs and K₃Sb are from r²SCAN in VASP. A bare slab's levels follow its field only until a band edge reaches the Fermi level, but the dipole follows it all the way, as the joined cell's levels do.", "check_against_measurements": {"summary": "The valence offsets were compared with published measurements on 103 pairs, whatever face was measured, and the conduction offsets on 40, many of them derived from measured gaps. They were 0.91 and 0.93 eV off (root mean square). Half of the valence offsets were within 0.38 eV, but 19 missed by over 1 eV, and the worst by 3.9 eV. Sorted afterwards, those with a face that is said to be made neutral by a partly filled plane, or with a warning of a field, did no better than predicting no change, and those with a gap of over 6 eV were about 1.2 eV off. The work and the dipole are unchecked. About a fifth of the library was added after this comparison: most of its magnets, ordered alloys and semimetals, every crystal of over 24 atoms, and those with Pr, Nd or a noble gas.", "properties": {"valence offset": {"bar": "missed, with a mean error in a change of 0.92 eV, against a bar of 0.35 and 1.76 for predicting no change", "least_change_taken_as_resolved": "0.95 eV"}, "conduction offset": {"bar": "missed, with a mean error in a change of 0.70 eV, against a bar of 0.35 and 1.42 for predicting no change", "least_change_taken_as_resolved": "0.95 eV"}}}, "known_limit": "Our DFT code often warns that a k-mesh, which is shifted off Γ, lacks the crystal's symmetry. For 107 bulk crystals with that warning, the HSE06 gaps were within 0.1 eV of VASP's. Its effect on the slabs is untested.", "warnings": ["Nothing tests how far the two crystals would react in time, or whether this interface could be grown. Other faces, endings or oxygen contents can give very different values."], "caution": "Some of these results are doubtful; see the notes after them.", "substrate": {"formula": "BAs", "space_group": "F-43m", "lattice_lengths_A": [4.78, 4.78, 4.78], "face": "(111)B", "cells_in_the_ending": 4, "outer_planes_before_relaxing": "As₃, B₄ at 0.7 Å, As₄ at 2.8 Å", "on_the_relaxed_bare_face": "each element's outermost atom lies at a depth of 0.0 Å for As and 1.0 Å for B", "hse06_gap_eV": 1.75, "r2scan_rvv10_gap_without_spin_orbit_coupling_eV": 1.34, "spin_orbit_coupling_included": true, "bare_ionisation_energy_eV": null, "bare_electron_affinity_eV": null}, "film": {"formula": "K3Sb", "space_group": "P6_3/mmc", "lattice_lengths_A": [6.03, 6.03, 10.693], "face": "(0001)", "cells_in_the_ending": 1, "outer_planes_before_relaxing": "K, KSb at 1.8 Å", "on_the_relaxed_bare_face": "each element's outermost atom lies at a depth of 0.0 Å for K and 1.8 Å for Sb", "note": "The lattice lengths are the unstrained crystal's, and the bare levels the strained film's.", "hse06_gap_eV": 0.87, "r2scan_rvv10_gap_without_spin_orbit_coupling_eV": 0.79, "spin_orbit_coupling_included": true, "bare_ionisation_energy_eV": 2.39, "bare_electron_affinity_eV": 1.52}, "fit": "4 cells of K₃Sb(0001) on 12 of BAs(111)B, with [2-1-10] along [1-21], in 118.7 Å² and 272 atoms; the film is strained by −2.9% and −2.9% in the plane and +1.1% along its normal", "values": {"valence_offset_eV": -0.31, "conduction_offset_eV": -1.2, "work_of_separation_J_per_m2": 1.11, "shortest_distance_across_A": 3.21, "interface_dipole_eV": -3.36, "alignment": "staggered (type II), with the lower conduction edge in K₃Sb and the higher valence edge in BAs"}, "standard_errors": {"valence_offset_eV": 0.07, "conduction_offset_eV": 0.07, "interface_dipole_eV": 0.07}, "definitions": {"valence_offset_eV": "The film's valence edge less the substrate's.", "conduction_offset_eV": "The film's conduction edge less the substrate's.", "work_of_separation_J_per_m2": "The energy to part the interface into two relaxed slabs, with the film still strained.", "shortest_distance_across_A": "The shortest distance between an atom of the substrate and one of the film.", "interface_dipole_eV": "How far joining raises the film's levels against the substrate's, from where a common vacuum level puts them.", "standard_errors": "Rough allowances for tied endings, a field in a slab, charge in r²SCAN's bands or a semimetal's gap on the k-mesh. They aren't statistical, and leave out the method's own error."}, "search": ["the learned potential PET-MAD, with D3's dispersion, relaxed 32 placings of 2 pairs of endings, and has a work of separation of 1.18 J/m² for this one", "BAs(111)B is made neutral by a partly filled outer plane, and ends, before relaxing and in 4 cells of its face, in As₃, B₄ at 0.7 Å, As₄ at 2.8 Å", "K₃Sb ends, before relaxing and in one cell of its face, in K, KSb at 1.8 Å"], "other_endings": ["in the same DFT with BAs ending in B, As₄ at 2.1 Å, B₄ at 2.8 Å, which ranks 0.87 J/m² behind: valence offset +0.71 eV, conduction offset −0.18 eV, dipole −2.21 eV and work of separation 0.44 J/m², with a bare ionisation energy of 5.31 eV for BAs and K–B nearest across (its joined cell's furthest atom, of B, moved 2.28 Å; less sure, for next to no gap in the joined cell, states deep in a bare slab's gap, a rearranged joined cell and a rearranged bare slab)"], "bonding": "shortest distance across 3.21 Å (K–B, the film's atom first); contacts within 1.17 times their covalent radii and 0.7 Å of both atoms' shortest: K–B 5.9 per nm² at 3.21–3.35 Å, K–As 25.3 per nm² at 3.26–3.67 Å", "structure": {"cell_A": [[0.0, 11.71, 0.0], [-10.141, -5.855, 0.0], [0.0, 0.0, 64.0]], "symbols": "As B B B B As As As As B B B B As As As As B B B B As As As As B B B B As As As As B B B B As As As As B B B B As As As As B B B B As As As As B B B B As As As As B B B B As As As As B B B B As As As As B B B B As As As As B B B B As As As As B B B B As As As As B B B B As As As As B B B B As As As As B B B B As As As As B B B B As As As As B B B B As As As As B B B B As As As As B B B B As As As As B B B B As As As As B B B B As As As As B B B B As As As As B B B B As As As K K Sb K K K Sb K K K Sb K K K Sb K K K Sb K K K Sb K K K Sb K K K Sb K K K Sb K K K Sb K K K Sb K K K Sb K K K Sb K K K Sb K K K Sb K K K Sb K K K Sb K K K Sb K K K Sb K K K Sb K", "substrate_atoms": 192, "positions_from_the_learned_potential_A": [[-1.66, 2.96, 7.2], [-5.05, 4.9, 8.98], [-3.17, 2.07, 8.68], [-8.43, 4.65, 8.75], [-6.97, 2.08, 8.7], [-8.47, 2.94, 9.84], [-6.72, 0.03, 9.21], [-5.06, 2.93, 9.21], [-3.38, 0.03, 9.21], [-6.76, 0.01, 11.41], [-8.45, 2.92, 11.76], [-3.38, 0.02, 11.41], [-5.07, 2.92, 11.43], [-6.74, 3.93, 12.19], [-5.07, 0.97, 12.13], [-3.41, 3.92, 12.18], [-1.69, 0.94, 12.19], [-5.07, 0.98, 14.25], [-6.76, 3.9, 14.25], [-1.69, 0.98, 14.25], [-3.38, 3.9, 14.25], [-5.07, 4.88, 14.94], [-3.38, 1.95, 14.94], [-8.45, 4.88, 14.94], [-6.76, 1.95, 14.94], [-3.38, 1.95, 17.01], [-5.07, 4.88, 17.01], [-6.76, 1.95, 17.01], [-8.45, 4.88, 17.01], [-6.76, 0.0, 17.7], [-8.45, 2.93, 17.7], [-3.38, 0.0, 17.7], [-5.07, 2.93, 17.7], [-8.45, 2.93, 19.77], [0.0, 0.0, 19.77], [-5.07, 2.93, 19.77], [-6.76, 5.85, 19.77], [-5.07, 0.98, 20.46], [-6.76, 3.9, 20.46], [-1.69, 0.98, 20.46], [-3.38, 3.9, 20.46], [-6.76, 3.9, 22.53], [-5.07, 0.98, 22.53], [-3.38, 3.9, 22.53], [-1.69, 0.98, 22.53], [-3.38, 1.95, 23.22], [-5.07, 4.88, 23.22], [-6.76, 1.95, 23.22], [-8.45, 4.88, 23.22], [-5.07, 4.88, 25.34], [-3.38, 1.95, 25.18], [-8.46, 4.88, 25.33], [-6.76, 1.94, 25.33], [-8.49, 2.9, 25.98], [-0.0, 11.71, 26.01], [-5.03, 2.9, 25.98], [-6.77, 5.9, 25.99], [-6.78, -0.02, 28.05], [-2.46, 2.49, 27.89], [-3.38, 0.88, 27.89], [-4.32, 2.48, 27.9], [-5.14, 0.91, 29.01], [-3.41, 3.98, 29.02], [-1.62, 0.95, 29.02], [-5.04, -2.9, 7.2], [-8.43, -0.96, 8.98], [-6.55, 7.93, 8.68], [-1.67, 4.65, 8.75], [-0.21, 2.08, 8.7], [-1.71, 2.94, 9.84], [-10.1, -5.82, 9.21], [-8.44, -2.93, 9.21], [-6.76, 5.88, 9.21], [-10.14, -5.84, 11.41], [-1.69, 2.92, 11.76], [-6.76, 5.87, 11.41], [-8.45, -2.94, 11.43], [-10.12, -1.92, 12.19], [-8.45, 6.82, 12.13], [-6.79, -1.94, 12.18], [-5.07, 6.8, 12.19], [-8.45, 6.83, 14.25], [0.0, 3.9, 14.25], [-5.07, 6.83, 14.25], [-6.76, -1.95, 14.25], [-8.45, -0.98, 14.94], [-6.76, -3.9, 14.94], [-1.69, 4.88, 14.94], [-10.14, -3.9, 14.94], [-6.76, 7.81, 17.01], [-8.45, -0.98, 17.01], [0.0, 1.95, 17.01], [-1.69, 4.88, 17.01], [0.0, 0.0, 17.7], [-1.69, 2.93, 17.7], [-6.76, 5.85, 17.7], [-8.45, -2.93, 17.7], [-1.69, 2.93, 19.77], [-3.38, 5.85, 19.77], [-8.45, -2.93, 19.77], [0.0, 5.85, 19.77], [-8.45, 6.83, 20.46], [0.0, 3.9, 20.46], [-5.07, 6.83, 20.46], [-6.76, -1.95, 20.46], [-10.14, -1.95, 22.53], [-8.45, 6.83, 22.53], [-6.76, -1.95, 22.53], [-5.07, 6.83, 22.53], [-6.76, 7.81, 23.22], [-8.45, -0.98, 23.22], [0.0, 1.95, 23.22], [-1.69, 4.88, 23.22], [-8.45, -0.98, 25.33], [-6.76, 7.8, 25.18], [-1.7, 4.88, 25.33], [-0.0, 1.94, 25.33], [-1.74, 2.91, 25.98], [-3.38, 5.85, 26.01], [-8.41, -2.95, 25.99], [-0.01, 5.9, 25.98], [-10.13, 5.85, 28.05], [-5.84, 8.34, 27.9], [-6.77, 6.73, 27.9], [-7.7, -3.38, 27.9], [-8.51, 6.79, 29.04], [-6.77, -1.89, 29.03], [-5.02, 6.79, 29.04], [-8.42, 2.96, 7.2], [-1.67, -0.96, 8.98], [-9.93, 2.07, 8.68], [-5.05, -1.2, 8.75], [-3.59, 7.94, 8.7], [-5.09, -2.92, 9.84], [-3.34, 5.89, 9.21], [-1.68, 8.78, 9.21], [-0.0, 5.88, 9.21], [-3.38, 5.87, 11.41], [-5.07, 8.77, 11.76], [-0.0, 5.87, 11.41], [-1.69, 8.77, 11.43], [-3.36, -1.92, 12.19], [-1.69, 6.82, 12.13], [-0.03, 9.77, 12.18], [-8.45, 0.94, 12.19], [-1.69, 6.83, 14.25], [-3.38, 9.76, 14.25], [-8.45, 0.98, 14.25], [0.0, 9.76, 14.25], [-1.69, -0.98, 14.94], [-0.0, 7.81, 14.94], [-5.07, -0.98, 14.94], [-3.38, 7.81, 14.94], [-10.14, 1.95, 17.01], [-1.69, -0.98, 17.01], [-3.38, 7.81, 17.01], [-5.07, -0.98, 17.01], [-3.38, 5.85, 17.7], [-5.07, 8.78, 17.7], [-10.14, -0.0, 17.7], [-1.69, 8.78, 17.7], [-5.07, -2.93, 19.77], [-6.76, -0.0, 19.77], [-1.69, 8.78, 19.77], [-3.38, 0.0, 19.77], [-1.69, 6.83, 20.46], [-3.38, 9.76, 20.46], [-8.45, 0.98, 20.46], [0.0, 9.76, 20.46], [-3.38, 9.76, 22.53], [-1.69, 6.83, 22.53], [-0.0, 9.76, 22.53], [-8.45, 0.98, 22.53], [-10.14, 1.95, 23.22], [-1.69, -0.98, 23.22], [-3.38, 7.81, 23.22], [-5.07, -0.98, 23.22], [-1.69, 10.73, 25.33], [-0.0, 7.8, 25.17], [-5.08, -0.98, 25.34], [-3.38, 7.8, 25.33], [-5.11, -2.95, 25.99], [-6.77, -0.0, 26.01], [-1.65, 8.76, 25.98], [-3.38, 0.04, 25.99], [-3.39, 5.86, 28.05], [-9.22, 2.48, 27.89], [-0.01, 6.74, 27.88], [-0.93, 8.34, 27.89], [-1.76, 6.8, 29.03], [-10.14, 3.96, 29.03], [-8.41, 0.93, 29.03], [-8.47, -0.9, 56.8], [-0.02, 2.03, 54.99], [-6.78, -3.82, 55.03], [-8.48, -0.9, 53.2], [-6.78, -3.83, 51.4], [-0.02, 2.03, 49.59], [-8.47, -0.9, 49.59], [-6.78, -3.83, 47.79], [-8.47, -0.9, 45.99], [-0.02, 2.03, 44.18], [-6.78, -3.83, 44.18], [-8.47, -0.9, 42.38], [-6.78, -3.83, 40.58], [-0.02, 2.03, 38.78], [-8.47, -0.9, 38.78], [-6.78, -3.83, 36.97], [-8.49, -0.84, 34.77], [-9.82, -4.4, 32.16], [-6.79, -3.81, 33.7], [-0.03, 4.01, 29.54], [-8.47, 4.96, 56.8], [-0.02, 7.88, 54.99], [-6.78, 2.03, 55.03], [-8.48, 4.95, 53.2], [-6.78, 2.03, 51.4], [-0.02, 7.88, 49.59], [-8.47, 4.96, 49.59], [-6.78, 2.03, 47.79], [-8.47, 4.96, 45.99], [-0.02, 7.88, 44.18], [-6.78, 2.03, 44.18], [-8.47, 4.96, 42.38], [-6.78, 2.03, 40.58], [-0.02, 7.88, 38.78], [-8.47, 4.96, 38.78], [-6.78, 2.03, 36.97], [-8.5, 4.9, 34.75], [-0.01, 7.85, 31.96], [-6.68, 2.24, 33.46], [-6.84, 3.81, 29.57], [-3.4, 2.03, 56.8], [-5.09, -0.9, 54.99], [-1.71, -0.9, 55.03], [-3.41, 2.02, 53.2], [-1.71, -0.9, 51.4], [-5.09, -0.9, 49.59], [-3.4, 2.03, 49.59], [-1.71, -0.9, 47.79], [-3.4, 2.03, 45.99], [-5.09, -0.9, 44.18], [-1.71, -0.9, 44.18], [-3.4, 2.03, 42.38], [-1.71, -0.9, 40.58], [-5.09, -0.9, 38.78], [-3.4, 2.03, 38.78], [-1.71, -0.9, 36.97], [-3.4, 2.03, 35.05], [-5.83, -0.88, 32.12], [-1.92, -0.93, 33.47], [-3.38, 1.97, 31.65], [-3.4, 7.88, 56.8], [-5.09, 4.95, 54.99], [-1.71, 4.96, 55.03], [-3.41, 7.88, 53.2], [-1.71, 4.96, 51.4], [-5.09, 4.96, 49.59], [-3.4, 7.88, 49.59], [-1.71, 4.96, 47.79], [-3.4, 7.88, 45.99], [-5.09, 4.96, 44.18], [-1.71, 4.96, 44.18], [-3.4, 7.88, 42.38], [-1.71, 4.96, 40.58], [-5.09, 4.96, 38.78], [-3.4, 7.88, 38.78], [-1.71, 4.96, 36.97], [-3.33, 7.88, 34.72], [-4.82, 5.44, 32.2], [-1.56, 4.75, 33.45], [-3.28, 9.71, 29.59]], "relaxed_positions_A": [[-1.66, 2.96, 7.2], [-5.05, 4.9, 8.98], [-3.17, 2.07, 8.68], [-8.43, 4.65, 8.75], [-6.97, 2.08, 8.7], [-8.47, 2.94, 9.84], [-6.72, 0.03, 9.21], [-5.06, 2.93, 9.21], [-3.38, 0.03, 9.21], [-6.76, 0.01, 11.41], [-8.45, 2.92, 11.76], [-3.38, 0.02, 11.41], [-5.07, 2.92, 11.43], [-6.74, 3.93, 12.19], [-5.07, 0.97, 12.13], [-3.41, 3.92, 12.18], [-1.69, 0.94, 12.19], [-5.07, 0.98, 14.25], [-6.76, 3.9, 14.25], [-1.69, 0.98, 14.25], [-3.38, 3.9, 14.25], [-5.07, 4.88, 14.94], [-3.38, 1.95, 14.94], [-8.45, 4.88, 14.94], [-6.76, 1.95, 14.94], [-3.38, 1.95, 17.01], [-5.07, 4.88, 17.01], [-6.76, 1.95, 17.01], [-8.45, 4.88, 17.01], [-6.76, 0.0, 17.7], [-8.45, 2.93, 17.7], [-3.38, 0.0, 17.7], [-5.07, 2.93, 17.7], [-8.45, 2.93, 19.77], [0.0, 0.0, 19.77], [-5.07, 2.93, 19.77], [-6.76, 5.85, 19.77], [-5.07, 0.98, 20.46], [-6.76, 3.9, 20.46], [-1.69, 0.98, 20.46], [-3.38, 3.9, 20.46], [-6.76, 3.9, 22.53], [-5.07, 0.98, 22.53], [-3.38, 3.9, 22.53], [-1.69, 0.98, 22.53], [-3.38, 1.95, 23.22], [-5.07, 4.88, 23.22], [-6.76, 1.95, 23.22], [-8.45, 4.88, 23.22], [-5.06, 4.88, 25.34], [-3.38, 1.95, 25.18], [-8.46, 4.88, 25.33], [-6.76, 1.94, 25.33], [-8.5, 2.9, 25.98], [0.0, 11.71, 26.02], [-5.03, 2.89, 25.98], [-6.76, 5.91, 25.99], [-6.77, -0.01, 28.07], [-2.48, 2.5, 27.89], [-3.36, 0.89, 27.89], [-4.31, 2.47, 27.89], [-5.14, 0.9, 29.03], [-3.42, 4.0, 29.03], [-1.59, 0.96, 29.03], [-5.04, -2.9, 7.2], [-8.43, -0.96, 8.98], [-6.55, 7.93, 8.68], [-1.67, 4.65, 8.75], [-0.21, 2.08, 8.7], [-1.71, 2.94, 9.84], [-10.1, -5.82, 9.21], [-8.44, -2.93, 9.21], [-6.76, 5.88, 9.21], [-10.14, -5.84, 11.41], [-1.69, 2.92, 11.76], [-6.76, 5.87, 11.41], [-8.45, -2.94, 11.43], [-10.12, -1.92, 12.19], [-8.45, 6.82, 12.13], [-6.79, -1.94, 12.18], [-5.07, 6.8, 12.19], [-8.45, 6.83, 14.25], [0.0, 3.9, 14.25], [-5.07, 6.83, 14.25], [-6.76, -1.95, 14.25], [-8.45, -0.98, 14.94], [-6.76, -3.9, 14.94], [-1.69, 4.88, 14.94], [-10.14, -3.9, 14.94], [-6.76, 7.81, 17.01], [-8.45, -0.98, 17.01], [0.0, 1.95, 17.01], [-1.69, 4.88, 17.01], [0.0, 0.0, 17.7], [-1.69, 2.93, 17.7], [-6.76, 5.85, 17.7], [-8.45, -2.93, 17.7], [-1.69, 2.93, 19.77], [-3.38, 5.85, 19.77], [-8.45, -2.93, 19.77], [0.0, 5.85, 19.77], [-8.45, 6.83, 20.46], [0.0, 3.9, 20.46], [-5.07, 6.83, 20.46], [-6.76, -1.95, 20.46], [-10.14, -1.95, 22.53], [-8.45, 6.83, 22.53], [-6.76, -1.95, 22.53], [-5.07, 6.83, 22.53], [-6.76, 7.81, 23.22], [-8.45, -0.98, 23.22], [0.0, 1.95, 23.22], [-1.69, 4.88, 23.22], [-8.45, -0.97, 25.33], [-6.76, 7.81, 25.18], [-1.7, 4.89, 25.33], [0.0, 1.95, 25.34], [-1.74, 2.91, 25.98], [-3.38, 5.86, 26.02], [-8.4, -2.95, 25.99], [-0.0, 5.91, 25.98], [-10.12, 5.85, 28.07], [-5.84, 8.33, 27.9], [-6.77, 6.75, 27.9], [-7.68, -3.37, 27.9], [-8.52, 6.79, 29.06], [-6.76, -1.87, 29.05], [-5.0, 6.79, 29.05], [-8.42, 2.96, 7.2], [-1.67, -0.96, 8.98], [-9.93, 2.07, 8.68], [-5.05, -1.2, 8.75], [-3.59, 7.94, 8.7], [-5.09, -2.92, 9.84], [-3.34, 5.89, 9.21], [-1.68, 8.78, 9.21], [-0.0, 5.88, 9.21], [-3.38, 5.87, 11.41], [-5.07, 8.77, 11.76], [-0.0, 5.87, 11.41], [-1.69, 8.77, 11.43], [-3.36, -1.92, 12.19], [-1.69, 6.82, 12.13], [-0.03, 9.77, 12.18], [-8.45, 0.94, 12.19], [-1.69, 6.83, 14.25], [-3.38, 9.76, 14.25], [-8.45, 0.98, 14.25], [0.0, 9.76, 14.25], [-1.69, -0.98, 14.94], [0.0, 7.81, 14.94], [-5.07, -0.98, 14.94], [-3.38, 7.81, 14.94], [-10.14, 1.95, 17.01], [-1.69, -0.98, 17.01], [-3.38, 7.81, 17.01], [-5.07, -0.98, 17.01], [-3.38, 5.85, 17.7], [-5.07, 8.78, 17.7], [-10.14, 0.0, 17.7], [-1.69, 8.78, 17.7], [-5.07, -2.93, 19.77], [-6.76, 0.0, 19.77], [-1.69, 8.78, 19.77], [-3.38, 0.0, 19.77], [-1.69, 6.83, 20.46], [-3.38, 9.76, 20.46], [-8.45, 0.98, 20.46], [0.0, 9.76, 20.46], [-3.38, 9.76, 22.53], [-1.69, 6.83, 22.53], [0.0, 9.76, 22.53], [-8.45, 0.98, 22.53], [-10.14, 1.95, 23.22], [-1.69, -0.98, 23.22], [-3.38, 7.81, 23.22], [-5.07, -0.98, 23.22], [-1.68, 10.74, 25.33], [-0.0, 7.81, 25.17], [-5.08, -0.97, 25.34], [-3.38, 7.8, 25.33], [-5.12, -2.96, 25.99], [-6.76, -0.0, 26.02], [-1.64, 8.76, 25.98], [-3.37, 0.05, 25.98], [-3.39, 5.87, 28.07], [-9.22, 2.47, 27.89], [-0.01, 6.75, 27.89], [-0.91, 8.35, 27.89], [-1.77, 6.81, 29.05], [-10.13, 3.98, 29.05], [-8.39, 0.92, 29.05], [-8.46, -0.91, 56.73], [-0.01, 2.01, 54.92], [-6.77, -3.84, 54.96], [-8.47, -0.92, 53.12], [-6.77, -3.84, 51.32], [-0.01, 2.02, 49.52], [-8.46, -0.91, 49.52], [-6.77, -3.84, 47.71], [-8.46, -0.91, 45.92], [-0.01, 2.02, 44.11], [-6.77, -3.84, 44.11], [-8.46, -0.91, 42.31], [-6.77, -3.84, 40.51], [-0.01, 2.02, 38.71], [-8.46, -0.91, 38.71], [-6.77, -3.84, 36.9], [-8.44, -0.81, 34.8], [-9.86, -4.46, 32.12], [-6.77, -3.84, 33.62], [-0.04, 4.0, 29.53], [-8.46, 4.94, 56.73], [-0.01, 7.87, 54.92], [-6.77, 2.02, 54.96], [-8.47, 4.94, 53.12], [-6.77, 2.02, 51.32], [-0.01, 7.87, 49.52], [-8.46, 4.94, 49.52], [-6.77, 2.02, 47.71], [-8.46, 4.94, 45.92], [-0.01, 7.87, 44.11], [-6.77, 2.02, 44.11], [-8.46, 4.94, 42.31], [-6.77, 2.02, 40.51], [-0.01, 7.87, 38.71], [-8.46, 4.94, 38.71], [-6.77, 2.02, 36.9], [-8.55, 4.91, 34.8], [-0.0, 7.83, 31.89], [-6.6, 2.38, 33.37], [-6.83, 3.83, 29.55], [-3.39, 2.02, 56.73], [-5.08, -0.91, 54.92], [-1.7, -0.91, 54.96], [-3.4, 2.01, 53.12], [-1.7, -0.91, 51.32], [-5.08, -0.91, 49.52], [-3.39, 2.02, 49.52], [-1.7, -0.91, 47.71], [-3.39, 2.02, 45.92], [-5.08, -0.91, 44.11], [-1.7, -0.91, 44.11], [-3.39, 2.02, 42.31], [-1.7, -0.91, 40.51], [-5.08, -0.91, 38.71], [-3.39, 2.02, 38.71], [-1.7, -0.91, 36.9], [-3.4, 2.01, 35.07], [-5.78, -0.86, 32.1], [-2.13, -0.97, 33.37], [-3.38, 1.98, 31.58], [-3.39, 7.87, 56.73], [-5.08, 4.94, 54.92], [-1.7, 4.95, 54.96], [-3.4, 7.87, 53.12], [-1.7, 4.94, 51.32], [-5.08, 4.94, 49.52], [-3.39, 7.87, 49.52], [-1.7, 4.94, 47.71], [-3.39, 7.87, 45.92], [-5.08, 4.94, 44.11], [-1.7, 4.94, 44.11], [-3.39, 7.87, 42.31], [-1.7, 4.94, 40.51], [-5.08, 4.94, 38.71], [-3.39, 7.87, 38.71], [-1.7, 4.94, 36.9], [-3.32, 7.8, 34.79], [-4.73, 5.45, 32.13], [-1.45, 4.57, 33.36], [-3.29, 9.74, 29.58]], "largest_force_eV_per_A": 0.024}, "notes_on_the_results": {"warnings": ["The slab of BAs carries a field, by which its levels are put 0.43 eV higher at the interface than in its middle. The values are less sure for that.", "Alone, the slab of BAs has states deep in its gap, as a face that isn't fully reconstructed does. Its bare levels, the dipole and the work may therefore be far from a real surface's, and so may the line-up where the crystals hardly bond.", "The joined cell has next to no gap in r²SCAN, so the offsets depend on how the states there are filled.", "The joined cell has rearranged, moving an atom of K in K₃Sb by 2.8 Å, and another search could end elsewhere."], "why_null": "Values of bare_ionisation_energy_eV and bare_electron_affinity_eV that aren't known to be sound are left out."}, "run_times": ["structure search with the learned potential PET-MAD and D3 (272 atoms): 1,022 s on 16 vCPUs (AMD EPYC).", "r²SCAN+rVV10 potentials and edges of a bulk crystal in our DFT code, 2 runs (2 to 8 atoms): 4 to 6 s each on 16 vCPUs (AMD EPYC).", "HSE06 band edges of a bulk crystal in our DFT code, 2 runs (2 to 8 atoms): 8 to 23 s each on 16 vCPUs (Intel Xeon).", "r²SCAN+rVV10 relaxation of a slab in our DFT code, 5 runs (80 to 272 atoms): 69 to 2,032 s each on 16 vCPUs (AMD EPYC, Intel Xeon).", "r²SCAN+rVV10 single point of a slab in our DFT code, 5 runs (80 to 272 atoms): 50 to 530 s each on 16 vCPUs (AMD EPYC, Intel Xeon).", "HSE06 band edges of BAs, at listed points and over the zone, in our DFT code (2 atoms): 9 s on 16 vCPUs (AMD EPYC).", "HSE06 band edges of K₃Sb, at listed points and over the zone, in our DFT code (8 atoms): 12 s on 16 vCPUs (Intel Xeon)."]}